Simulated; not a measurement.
{"title": "Diffusion of Ir through hexagonal VN, as an interstitial", "series": ["Guests in hexagonal VN, between the sites", "Ir in conducting nitrides, between the sites"], "method": "Plane-wave PAW DFT in our DFT code, in a neutral periodic cell of the ideal crystal, of fixed size, at 0 K, with no zero-point energy or spin–orbit coupling. The learned potential PET-OMat-S 1.0 proposed starting structures, and gives none of the values. r²SCAN relaxed them with quicker settings: a 2×2×2 k-mesh, a smearing of 0.2 eV, coarser grids, larger cores for a host's late metals, and plane waves that fade out around 390 eV. r²SCAN's energies are single points at those structures, on a 6×6×6 mesh (interpolated from a coarser one) with that cutoff at 570 eV and a search for lower electronic and magnetic states, and are extrapolated from a smearing of 0.1 eV to none. PBEsol, RPBE and optB86b-vdW gave single points on the coarse mesh, with spin only where r²SCAN has moments and with those structures stretched to each one's own lattice, and take r²SCAN's correction for the mesh.", "search": "The potential found 33 forms and tried 139 paths between them. r²SCAN then made 31 relaxations, screened the saddles that could matter by single points, and made 19 climbing-image elastic bands, from bent starts. No saddle's vibrations were calculated. The search lets the guest push out a host atom that stays near, but adds no other defect to the ideal crystal. This is diffusion through the perfect lattice, while in a real film grain boundaries are often much faster.", "definitions": "The migration barrier is the highest saddle of the lowest path found on which the guest can travel without end, over the defect's lowest form. The highest saddle over the guest's own element is the solution energy plus the barrier. The guest comes from face-centred cubic Ir. A relaxation volume is by how much the defect would swell the crystal at a fixed shape (which the bulk modulus also assumes), and directions are on the conventional cell's three axes.", "known_errors": "Interstitials' barriers in compounds haven't been checked against measurements. In tests, a final mesh 1.6 times as dense moved 9 barriers by 0.01 eV on average (0.4% of their size, and 0.03 eV at most), and 21 vacancies' formation energies by 0.03 eV on average (1.4% of their size, and 0.13 eV at most). Cells of twice the size moved 14 barriers by 0.09 eV on average (3.0% of their size, and 0.39 eV at most), and 12 vacancies' formation energies by 0.07 eV on average (2.3% of their size, and 0.29 eV at most). VASP in our DFT code's place moved 7 barriers by 0.01 eV on average (0.3% of their size, and 0.02 eV at most), and 4 vacancies' formation energies by 0.01 eV on average (0.3% of their size, and 0.02 eV at most). The search can miss a lower path or form. Of 53 routes that a test searched again, twice as hard and with other potentials, 4 ended with a saddle or a resting form over 0.1 eV lower, and 2 with one that much higher, by up to 23% of the barrier. ", "doubts": ["Some of these results are doubtful; see the notes after them."], "host": {"name": "hexagonal VN", "structure": "WC type", "space_group": "P-6m2 (187)", "r²SCAN lattice constants, Å": [2.728, 2.728, 2.633], "r²SCAN bulk modulus, GPa": 359, "supercell": "128 sites, at least 10.53 Å from their images", "formation energy, eV per atom": {"r²SCAN": -1.35, "PBEsol": -1.38, "RPBE": -0.97, "optB86b-vdW": -1.37}, "r²SCAN mean Bader charges, e": {"V": 1.49, "N": -1.49}, "r²SCAN chemical potentials, in eV from the pure elements'": {"V-rich": {"V": 0.0, "N": -2.71}, "N-rich": {"V": -2.71, "N": 0.0}}}, "values": {"migration barrier, eV": {"r²SCAN": 0.97, "PBEsol": 0.99, "RPBE": 0.93, "optB86b-vdW": 0.93}, "solution energy, eV": {"r²SCAN": 13.53, "PBEsol": 13.49, "RPBE": 12.57, "optB86b-vdW": 13.2}, "highest saddle over the guest's own element, eV": {"r²SCAN": 14.5, "PBEsol": 14.48, "RPBE": 13.5, "optB86b-vdW": 14.13}, "directions": "That barrier is for travel along [0 0 1] or any equivalent.", "migration barrier in all three dimensions (an upper bound), eV": {"r²SCAN": 1.21, "PBEsol": 1.31, "RPBE": 1.14, "optB86b-vdW": 1.21}, "agreement": "r²SCAN, PBEsol, RPBE and optB86b-vdW put the migration barrier from 0.93 to 0.99 eV, a spread of 6% of r²SCAN's value."}, "rates": {"about": "Each is log₁₀ of a rate in s⁻¹, as ν exp(−E/kT) with that functional's energy. ν is 3.8 THz, the frequency in a sine-shaped well of the limiting hop's r²SCAN height, length and mass. That leaves out the entropy and the number of equivalent hops, which can add two or more decades, and an error of 0.1 eV is 0.75 decades at 400 °C.", "one interstitial's passages over the highest saddle": {"100 °C": {"r²SCAN": -0.5, "PBEsol": -0.8, "RPBE": -0.0, "optB86b-vdW": -0.0}, "400 °C": {"r²SCAN": 5.3, "PBEsol": 5.2, "RPBE": 5.6, "optB86b-vdW": 5.6}, "800 °C": {"r²SCAN": 8.0, "PBEsol": 7.9, "RPBE": 8.2, "optB86b-vdW": 8.2}}}, "the lowest form, in r²SCAN": {"form": "The guest is on a site of N, 0.5 Å from its centre. An atom of N (1.9 Å from the guest) lies off the sites, 1.74 Å from an atom of V.", "guest's nearest atoms' distances, Å": {"N": [1.92, 2.16], "V": [2.19, 2.19, 2.23]}, "guest's Bader charge, e": -0.44, "guest's Bader volume, Å³": 15.1, "guest's moment, μB": 0.0, "relaxation volume, Å³": 25.8, "atoms around the guest (x y z from it, Å)": "N 1.04 -0.60 1.50; N -0.12 0.07 -2.15; V -0.10 -1.97 -0.95; V 1.65 1.07 -0.95; V -1.76 1.02 -0.90; V -1.51 0.88 1.83; V -0.25 -1.72 1.85; V 1.37 1.08 1.85; N 1.30 -2.52 0.39; N 2.83 0.14 0.39; N -1.52 -2.40 0.50; N 1.32 2.52 0.50; N -2.88 0.07 0.50; N -1.50 2.46 0.50; V 2.63 -1.52 -0.84; N -0.20 0.12 3.22; V -2.84 -1.52 -0.82; V -0.10 3.22 -0.82; N 1.30 -2.35 -2.22; N 2.69 0.05 -2.22"}, "the highest saddle, in r²SCAN": {"on a hop in which": "the guest moves 1.2 Å and an atom of V moves 0.97 Å", "guest's nearest atoms' distances, Å": {"N": [1.81, 2.11, 2.18], "V": [2.12, 2.18]}, "guest's Bader charge, e": -0.05, "guest's Bader volume, Å³": 14.3, "guest's moment, μB": 0.0, "relaxation volume, Å³": 25.1, "atoms around the guest (x y z from it, Å)": "N 1.58 -0.80 0.39; N -2.03 -0.40 0.42; V -1.31 0.87 -1.41; V -0.73 0.52 1.99; N -0.58 2.06 0.44; V 1.01 -2.12 -0.91; N 0.98 -0.48 -2.29; V 2.40 0.32 -0.91; V 0.94 -2.05 1.75; V -1.84 -2.00 -0.88; N -0.45 -2.82 0.43; V 2.32 0.35 1.76; V 0.89 2.72 -0.88; N 2.28 1.93 0.43; N -1.91 -0.55 -2.38; N -0.37 2.06 -2.39; N 0.87 -0.41 3.05; V -1.86 -2.00 1.74; V 0.88 2.74 1.74"}, "path": {"about": "Energies here are r²SCAN's with the quicker settings, over form A, which is the lowest with the final ones. These hops can be repeated without end, and each round advances the guest by 2.63 Å along [0 0 1] on average.", "forms": {"A": {"energy, eV": 0.0, "form": "The guest is on a site of N, 0.5 Å from its centre. An atom of N (1.9 Å from the guest) lies off the sites, 1.74 Å from an atom of V."}, "B": {"energy, eV": -0.02, "form": "The guest is on a site of V, 0.52 Å from its centre. An atom of V (2.2 Å from the guest) lies off the sites, 1.68 Å from an atom of N."}, "C": {"energy, eV": 0.4, "form": "The guest is on a site of V, 0.56 Å from its centre. Empty or shared site: V (3.2 Å from the guest). An atom of V (2.2 Å from the guest) lies off the sites, 1.8 Å from an atom of V. An atom of V (3.9 Å from the guest) lies off the sites, 1.8 Å from an atom of V."}, "D": {"energy, eV": 0.88, "form": "The guest lies off the sites, 1.0 Å from the nearest. Empty or shared sites: N (1.0 Å from the guest), V (1.4 Å from the guest), V (1.4 Å from the guest). An atom of N lies off the sites, 1.78 Å from the guest. An atom of V (2.1 Å from the guest) lies off the sites, 1.83 Å from an atom of N. An atom of V (2.1 Å from the guest) lies off the sites, 1.83 Å from an atom of N."}}, "hops": [{"from": "B", "to": "C", "in which": "an atom of V moves 1.16 Å", "top, eV": 0.66}, {"from": "C", "to": "B", "in which": "an atom of V moves 1.16 Å", "top, eV": 0.66}, {"from": "B", "to": "D", "in which": "the guest moves 1.2 Å and an atom of V moves 0.97 Å", "top, eV": 0.95}, {"from": "D", "to": "B", "in which": "the guest moves 1.2 Å and an atom of V moves 0.97 Å", "top, eV": 0.95}]}, "notes_on_the_results": {"doubts": ["The search stopped with hops still untried that might give a lower path."]}, "run_times": ["r²SCAN relaxation of the perfect supercell, in our DFT code (128 atoms): 50 s on 16 vCPUs (AMD EPYC).", "r²SCAN single points at the full cutoff, on the fine mesh with a search for lower electronic states, and on the coarse mesh, in our DFT code, 6 runs (128 to 129 atoms): 33 to 73 s each on one H100.", "single points in PBEsol, RPBE, optB86b-vdW, in our DFT code, 2 runs (128 to 129 atoms): 11 to 55 s each on one H100.", "relaxations of a reference crystal or molecule in each functional, in our DFT code, 8 runs (1 to 2 atoms): 5 to 28 s each on 8 vCPUs (AMD EPYC, AMD EPYC 9755).", "a search for forms and paths with the learned potential PET-OMat-S 1.0, which only proposes structures (129 atoms): 2,214 s on 8 vCPUs (AMD EPYC).", "a stretch of the search for the lowest path, which is many r²SCAN relaxations and elastic bands, in our DFT code (129 atoms): 1,552 s on one H100."]}